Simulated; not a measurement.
{"material": "Fd-3m Ge(110) on I-42d AgInS₂(110)", "family": "junctions of semiconductors and insulators", "design": {"substrate": "AgInS2", "film": "Ge", "fit": 1}, "method": "One abrupt interface between two stoichiometric slabs in vacuum, at 0 K, with the film strained to the substrate. Indices are on the axes of each space group's standard setting. Each crystal was relaxed beforehand in r²SCAN+rVV10 in VASP. The learned potential PET-MAD ranked its faces and endings, and with D3 chose the arrangement, and but for magnetic metals and some other magnets set the film's thinning and inner displacements and each slab's far face, which DFT holds as they are. r²SCAN+rVV10 in our DFT code (PAW, 480 eV, dipole correction) relaxed up to 6 Å on each side of the interface, and the same atoms of each slab alone, for up to three pairs of endings. The values are those of the pair with the highest work of separation less the cost of its two cuts, which is the potential's less what the bare slabs gain in DFT. Band edges are those of the unstrained bulk crystals in HSE06, plus any spin–orbit shift from r²SCAN in VASP, lined up by the atoms' potentials in each slab's middle, and followed to the interface along any field there.", "check_against_measurements": {"summary": "The valence offsets were compared with published measurements on 103 pairs, whatever face was measured, and the conduction offsets on 40, many of them derived from measured gaps. They were 0.91 and 0.93 eV off (root mean square). Half of the valence offsets were within 0.38 eV, but 19 missed by over 1 eV, and the worst by 3.9 eV. Sorted afterwards, those with a face that is said to be made neutral by a partly filled plane, or with a warning of a field, did no better than predicting no change, and those with a gap of over 6 eV were about 1.2 eV off. The work and the dipole are unchecked. About a fifth of the library was added after this comparison: most of its magnets, ordered alloys and semimetals, every crystal of over 24 atoms, and those with Pr, Nd or a noble gas.", "properties": {"valence offset": {"bar": "missed, with a mean error in a change of 0.92 eV, against a bar of 0.35 and 1.76 for predicting no change", "least_change_taken_as_resolved": "0.95 eV"}, "conduction offset": {"bar": "missed, with a mean error in a change of 0.70 eV, against a bar of 0.35 and 1.42 for predicting no change", "least_change_taken_as_resolved": "0.95 eV"}}}, "known_limit": "Our DFT code often warns that a k-mesh, which is shifted off Γ, lacks the crystal's symmetry. For 107 bulk crystals with that warning, the HSE06 gaps were within 0.1 eV of VASP's. Its effect on the slabs is untested.", "warnings": ["Nothing tests how far the two crystals would react in time, or whether this interface could be grown. Other faces, endings or oxygen contents can give very different values."], "caution": "Some of these results are doubtful; see the notes after them.", "substrate": {"formula": "AgInS2", "space_group": "I-42d", "lattice_lengths_A": [5.877, 5.877, 11.228], "face": "(110)", "cells_in_the_ending": 1, "outer_planes_before_relaxing": "AgInS₂, AgInS₂ at 2.1 Å", "on_the_relaxed_bare_face": "each element's outermost atom lies at a depth of 0.0 Å for S, 1.0 Å for In and 1.0 Å for Ag", "hse06_gap_eV": 1.45, "r2scan_rvv10_gap_without_spin_orbit_coupling_eV": 0.78, "spin_orbit_coupling_included": true, "bare_ionisation_energy_eV": 6.36, "bare_electron_affinity_eV": 4.9}, "film": {"formula": "Ge", "space_group": "Fd-3m", "lattice_lengths_A": [5.658, 5.658, 5.658], "face": "(110)", "cells_in_the_ending": 1, "outer_planes_before_relaxing": "Ge₂, Ge₂ at 2.0 Å", "note": "The lattice lengths are the unstrained crystal's, and the bare levels the strained film's.", "hse06_gap_eV": 0.67, "r2scan_rvv10_gap_without_spin_orbit_coupling_eV": 0.44, "spin_orbit_coupling_included": true, "bare_ionisation_energy_eV": 4.78, "bare_electron_affinity_eV": 4.11}, "fit": "2 cells of Ge(110) on 1 of AgInS₂(110), with [1-12] along [1-11], in 46.7 Å² and 92 atoms; the film is strained by +3.9% and −0.8% in the plane and −0.4% along its normal", "values": {"valence_offset_eV": 1.37, "conduction_offset_eV": 0.59, "work_of_separation_J_per_m2": 1.57, "shortest_distance_across_A": 2.32, "interface_dipole_eV": -0.2, "alignment": "staggered (type II), with the lower conduction edge in AgInS₂ and the higher valence edge in Ge"}, "standard_errors": {"valence_offset_eV": 0.2, "conduction_offset_eV": 0.2, "interface_dipole_eV": 0.2}, "definitions": {"valence_offset_eV": "The film's valence edge less the substrate's.", "conduction_offset_eV": "The film's conduction edge less the substrate's.", "work_of_separation_J_per_m2": "The energy to part the interface into two relaxed slabs, with the film still strained.", "shortest_distance_across_A": "The shortest distance between an atom of the substrate and one of the film.", "interface_dipole_eV": "How far joining raises the film's levels against the substrate's, from where a common vacuum level puts them.", "standard_errors": "Rough allowances for tied endings, a field in a slab, charge in r²SCAN's bands or a semimetal's gap on the k-mesh. They aren't statistical, and leave out the method's own error."}, "search": ["the learned potential PET-MAD, with D3's dispersion, relaxed 32 placings, and has a work of separation of 1.57 J/m² for this one", "AgInS₂ ends, before relaxing and in one cell of its face, in AgInS₂, AgInS₂ at 2.1 Å", "Ge ends, before relaxing and in one cell of its face, in Ge₂, Ge₂ at 2.0 Å", "the far face of Ge, away from the interface, is capped with hydrogen, which the count of atoms includes"], "other_endings": [], "bonding": "shortest distance across 2.32 Å (Ge–S, the film's atom first); contacts within 1.17 times their covalent radii and 0.7 Å of both atoms' shortest: Ge–S 4.3 per nm² at 2.32–2.40 Å, Ge–Ag 2.1 per nm² at 2.48 Å, Ge–In 2.1 per nm² at 2.61 Å", "structure": {"cell_A": [[6.985, 0.0, 0.0], [-2.04, 6.68, 0.0], [0.0, 0.0, 57.6]], "symbols": "S Ag In S S Ag In S S Ag In S S Ag In S S Ag In S S Ag In S S Ag In S S Ag In S S Ag In S S Ag In S S Ag In S Ge Ge Ge Ge Ge Ge Ge Ge Ge Ge Ge Ge Ge Ge Ge Ge Ge Ge Ge Ge Ge Ge H H Ge Ge Ge Ge Ge Ge Ge Ge Ge Ge Ge Ge Ge Ge Ge Ge Ge Ge Ge Ge Ge Ge H H", "substrate_atoms": 44, "positions_from_the_learned_potential_A": [[2.33, 0.76, 6.59], [2.69, 2.94, 7.64], [-1.61, 6.46, 7.6], [4.9, 4.12, 7.1], [5.76, 0.76, 9.11], [3.2, 0.15, 8.86], [5.97, 3.22, 9.12], [1.25, 4.23, 9.23], [4.82, 4.1, 11.15], [-2.02, 6.64, 11.22], [2.47, 3.36, 11.2], [2.4, 0.87, 11.21], [1.37, 4.21, 13.23], [5.96, 3.34, 13.27], [3.49, 0.0, 13.27], [5.83, 0.8, 13.32], [2.34, 0.8, 15.31], [2.47, 3.34, 15.35], [6.98, 0.0, 15.35], [4.86, 4.21, 15.39], [5.88, 0.87, 17.39], [3.49, 0.0, 17.43], [5.96, 3.34, 17.43], [1.32, 4.14, 17.47], [4.81, 4.14, 19.46], [6.98, 0.0, 19.51], [2.47, 3.34, 19.51], [2.39, 0.87, 19.55], [1.37, 4.21, 21.54], [5.96, 3.34, 21.58], [3.49, 0.0, 21.58], [5.83, 0.8, 21.63], [2.37, 0.74, 23.67], [2.55, 3.25, 23.54], [-2.02, 6.67, 23.62], [4.89, 4.2, 23.77], [5.86, 0.86, 25.64], [1.46, 6.57, 25.81], [-0.92, 3.31, 25.75], [1.43, 4.05, 25.73], [4.83, 4.22, 27.82], [0.02, 0.15, 27.8], [2.34, 3.44, 27.96], [2.44, 0.91, 27.88], [5.5, 1.18, 49.75], [5.67, 3.64, 49.76], [4.5, 4.51, 47.8], [2.16, 3.65, 47.8], [5.52, 1.16, 45.81], [5.65, 3.65, 45.8], [4.5, 4.51, 43.81], [6.67, 0.31, 43.81], [5.52, 1.17, 41.82], [5.65, 3.65, 41.82], [4.5, 4.51, 39.83], [2.16, 3.65, 39.83], [5.52, 1.17, 37.84], [5.65, 3.65, 37.84], [4.5, 4.51, 35.84], [6.67, 0.31, 35.85], [5.52, 1.17, 33.86], [5.64, 3.66, 33.83], [4.49, 4.53, 31.82], [2.15, 3.66, 31.89], [5.68, 1.02, 29.72], [5.72, 3.51, 29.91], [6.22, 0.65, 51.01], [4.94, 4.17, 51.01], [0.98, 4.52, 49.75], [3.19, 0.3, 49.76], [2.03, 1.17, 47.8], [6.68, 0.31, 47.8], [1.01, 4.5, 45.81], [3.18, 0.31, 45.8], [2.03, 1.17, 43.81], [2.16, 3.65, 43.81], [1.01, 4.51, 41.82], [3.18, 0.31, 41.82], [2.03, 1.17, 39.83], [6.67, 0.31, 39.83], [1.01, 4.51, 37.84], [3.18, 0.31, 37.84], [2.03, 1.17, 35.84], [2.16, 3.65, 35.85], [1.0, 4.52, 33.87], [3.18, 0.32, 33.84], [2.0, 1.17, 31.85], [6.64, 0.34, 31.85], [1.02, 4.52, 29.92], [3.31, 0.31, 29.92], [1.71, 3.99, 51.01], [2.47, 0.83, 51.01]], "relaxed_positions_A": [[2.33, 0.76, 6.59], [2.69, 2.94, 7.64], [-1.61, 6.46, 7.6], [4.9, 4.12, 7.1], [5.76, 0.76, 9.11], [3.2, 0.15, 8.86], [5.97, 3.22, 9.12], [1.25, 4.23, 9.23], [4.82, 4.1, 11.15], [-2.02, 6.64, 11.22], [2.47, 3.36, 11.2], [2.4, 0.87, 11.21], [1.37, 4.21, 13.23], [5.96, 3.34, 13.27], [3.49, 0.0, 13.27], [5.83, 0.8, 13.32], [2.34, 0.8, 15.31], [2.47, 3.34, 15.35], [6.98, 0.0, 15.35], [4.86, 4.21, 15.39], [5.88, 0.87, 17.39], [3.49, 0.0, 17.43], [5.96, 3.34, 17.43], [1.32, 4.14, 17.47], [4.81, 4.14, 19.46], [6.98, 0.0, 19.51], [2.47, 3.34, 19.51], [2.39, 0.87, 19.55], [1.37, 4.21, 21.54], [5.96, 3.34, 21.58], [3.49, 0.0, 21.58], [5.83, 0.8, 21.63], [2.37, 0.76, 23.65], [2.54, 3.28, 23.58], [-2.01, 6.67, 23.64], [4.9, 4.2, 23.76], [5.87, 0.85, 25.64], [1.45, 6.61, 25.83], [-0.94, 3.31, 25.77], [1.39, 4.09, 25.72], [4.82, 4.22, 27.82], [-0.0, 0.14, 27.82], [2.34, 3.44, 27.94], [2.42, 0.93, 27.88], [5.5, 1.18, 49.75], [5.67, 3.64, 49.76], [4.5, 4.51, 47.79], [2.16, 3.65, 47.8], [5.52, 1.17, 45.8], [5.65, 3.66, 45.8], [4.5, 4.51, 43.81], [6.67, 0.32, 43.81], [5.52, 1.17, 41.82], [5.65, 3.66, 41.82], [4.5, 4.51, 39.83], [2.16, 3.66, 39.83], [5.52, 1.17, 37.83], [5.65, 3.66, 37.83], [4.5, 4.51, 35.84], [6.67, 0.32, 35.84], [5.52, 1.17, 33.86], [5.65, 3.65, 33.82], [4.49, 4.54, 31.82], [2.16, 3.65, 31.89], [5.67, 1.03, 29.73], [5.72, 3.51, 29.92], [6.22, 0.65, 51.01], [4.94, 4.17, 51.01], [0.99, 4.52, 49.75], [3.19, 0.3, 49.76], [2.03, 1.17, 47.79], [6.68, 0.31, 47.8], [1.01, 4.51, 45.8], [3.18, 0.32, 45.8], [2.03, 1.17, 43.81], [2.16, 3.66, 43.81], [1.01, 4.51, 41.82], [3.18, 0.32, 41.82], [2.03, 1.17, 39.83], [6.67, 0.32, 39.83], [1.01, 4.51, 37.83], [3.18, 0.32, 37.83], [2.03, 1.17, 35.84], [2.16, 3.66, 35.84], [1.0, 4.52, 33.87], [3.18, 0.32, 33.84], [2.0, 1.17, 31.84], [6.64, 0.35, 31.85], [1.02, 4.52, 29.91], [3.31, 0.32, 29.93], [1.71, 3.99, 51.01], [2.47, 0.83, 51.01]], "largest_force_eV_per_A": 0.043}, "notes_on_the_results": {"warnings": ["Alone, the slab of Ge has states deep in its gap, as a face that isn't fully reconstructed does. Its bare levels, the dipole and the work may therefore be far from a real surface's, and so may the line-up where the crystals hardly bond.", "In r²SCAN's narrower gaps the two crystals' bands overlap, so charge that passes between them may make the offsets too small."]}, "run_times": ["structure search with the learned potential PET-MAD and D3 (92 atoms): 145 s on 16 vCPUs (AMD EPYC).", "r²SCAN+rVV10 potentials and edges of a bulk crystal in our DFT code, 2 runs (2 to 8 atoms): 3 to 7 s each on 16 vCPUs (AMD EPYC).", "HSE06 band edges of a bulk crystal in our DFT code, 2 runs (2 to 8 atoms): 4 to 20 s each on 16 vCPUs (AMD EPYC).", "r²SCAN+rVV10 relaxation of a slab in our DFT code, 3 runs (44 to 92 atoms): 80 to 208 s each on 16 vCPUs (AMD EPYC, Intel Xeon).", "r²SCAN+rVV10 single point of a slab in our DFT code, 3 runs (44 to 92 atoms): 25 to 128 s each on 16 vCPUs (AMD EPYC)."]}